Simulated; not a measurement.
{"material": "P-62m Pd₂Si(0001) on P6₃mc GaN(0001)A", "family": "metals on semiconductors and insulators", "design": {"substrate": "GaN", "film": "Pd2Si", "fit": 1}, "method": "One abrupt interface between two stoichiometric slabs in vacuum, at 0 K, with the film strained to the substrate. Indices are on the axes of each space group's standard setting. Each crystal was relaxed beforehand in r²SCAN+rVV10 in VASP. The learned potential PET-MAD ranked its faces and endings, and with D3 chose the arrangement, and but for magnetic metals and some other magnets set the film's thinning and inner displacements and each slab's far face, which DFT holds as they are. r²SCAN+rVV10 in our DFT code (PAW, 480 eV, dipole correction) relaxed up to 6 Å on each side of the interface, and the same atoms of each slab alone, for up to three pairs of endings. The values are those of the pair with the highest work of separation less the cost of its two cuts, which is the potential's less what the bare slabs gain in DFT. Band edges are those of the unstrained bulk crystals in HSE06, plus any spin–orbit shift from r²SCAN in VASP, lined up by the atoms' potentials in each slab's middle, and followed to the interface along any field there.", "check_against_measurements": {"summary": "The barriers were compared with published measurements on 249 pairs, whatever face was measured and with a pair's two barriers related by its measured gap, and were 0.45 eV off for electrons and 0.53 for holes (root mean square), with the largest misses on wide gaps. Their differences between two substrates under one metal beat predicting none, though for electrons only narrowly without the gaps of over 5 eV, but those between two metals on one substrate didn't: they were 0.44 eV off against 0.38, though 70% of those measured at 0.2 eV or more had the right sign. The works were compared with those of 62 pairs, mostly from liquid drops on ceramics or glass and then raised by 28% (the median by which the solid metals' calculated surface energies exceed their liquids' measured surface tensions), and were 0.76 J/m² too high on average, most of all on nitrides, SiC and diamond, and their differences were worse than predicting none (1.04 against 0.54 J/m²). The dipole is unchecked. Where two metals' barriers were calculated to differ by 0.65 eV or more, the measured difference was typically a third of that, so a ranking of metals is the calculation's, and may not hold in real contacts. The 25 electron barriers that were calculated at 0.6 eV or less, with 1.5 eV or more for holes, were 0.5 eV too low on average. About a fifth of the library was added after this comparison: most of its magnets, ordered alloys and semimetals, every crystal of over 24 atoms, and those with Pr, Nd or a noble gas. Eleven electron barriers with those metals, seven of them Cr's, were then 0.77 eV off, or 0.43 without Cr on BN, which was 2.2 eV too low. Three more were stopped unfinished.", "properties": {"electron barrier": {"bar": "missed, with an error in a change of substrate of 0.63 eV, against a bar of 0.40 and 1.31 for predicting no change", "least_change_taken_as_resolved": "0.65 eV"}, "hole barrier": {"bar": "missed, with an error in a change of substrate of 0.80 eV, against a bar of 0.40 and 1.71 for predicting no change", "least_change_taken_as_resolved": "0.8 eV"}}, "failed": {"a barrier's change between two metals on one substrate": "an error of 0.44 eV, against a bar of 0.40 and 0.38 for predicting no change", "work of separation": "an error in a change of 1.04 J/m², against a bar of 0.45 and 0.54 for predicting no change"}}, "known_limit": "Against measurements of liquid metals on crystals with a gap, this method's works of separation did worse than predicting no change. They are those of ideal, clean faces, and can be many times the measured ones, above all on diamond, SiC and nitrides.", "warnings": ["Nothing tests how far the two crystals would react in time, or whether this interface could be grown. Other faces, endings or oxygen contents can give very different values."], "caution": "Some of these results are doubtful; see the notes after them.", "substrate": {"formula": "GaN", "space_group": "P6_3mc", "lattice_lengths_A": [3.182, 3.182, 5.183], "face": "(0001)A", "cells_in_the_ending": 4, "outer_planes_before_relaxing": "Ga₃, N₄ at 0.6 Å, Ga₄ at 2.6 Å", "on_the_relaxed_bare_face": "each element's outermost atom lies at a depth of 0.0 Å for Ga and 0.3 Å for N", "hse06_gap_eV": 3.2, "r2scan_rvv10_gap_without_spin_orbit_coupling_eV": 2.32, "spin_orbit_coupling_included": true, "bare_ionisation_energy_eV": 5.61, "bare_electron_affinity_eV": 2.41}, "film": {"formula": "Pd2Si", "space_group": "P-62m", "lattice_lengths_A": [6.466, 6.466, 3.492], "face": "(0001)", "cells_in_the_ending": 1, "outer_planes_before_relaxing": "Pd₃Si, Pd₃Si₂ at 1.7 Å", "on_the_relaxed_bare_face": "each element's outermost atom lies at a depth of 0.0 Å for Si and 0.1 Å for Pd", "note": "The lattice lengths are the unstrained crystal's, and the bare levels the strained film's.", "bare_work_function_eV": 4.66}, "fit": "1 cell of Pd₂Si(0001) on 4 of GaN(0001)A, with [11-20] along [11-20], in 35.1 Å² and 108 atoms; the film is strained by −1.6% and −1.6% in the plane and +2.8% along its normal", "values": {"electron_barrier_eV": 1.01, "hole_barrier_eV": 2.19, "work_of_separation_J_per_m2": 3.2, "shortest_distance_across_A": 1.79, "interface_dipole_eV": 1.25}, "standard_errors": {"work_of_separation_J_per_m2": 0.2, "electron_barrier_eV": 0.33, "hole_barrier_eV": 0.33, "interface_dipole_eV": 1.32, "shortest_distance_across_A": 0.07}, "definitions": {"electron_barrier_eV": "The substrate's conduction edge less the Fermi level.", "hole_barrier_eV": "The Fermi level less the substrate's valence edge.", "work_of_separation_J_per_m2": "The energy to part the interface into two relaxed slabs, with the film still strained.", "shortest_distance_across_A": "The shortest distance between an atom of the substrate and one of the film.", "interface_dipole_eV": "How far joining raises the film's levels against the substrate's, from where a common vacuum level puts them.", "standard_errors": "Rough allowances for tied endings, a field in a slab, charge in r²SCAN's bands or a semimetal's gap on the k-mesh. They aren't statistical, and leave out the method's own error."}, "search": ["the learned potential PET-MAD, with D3's dispersion, relaxed 32 placings of 4 pairs of endings, and has a work of separation of 3.37 J/m² for this one", "GaN(0001)A is made neutral by a partly filled outer plane, and ends, before relaxing and in 4 cells of its face, in Ga₃, N₄ at 0.6 Å, Ga₄ at 2.6 Å", "Pd₂Si ends, before relaxing and in one cell of its face, in Pd₃Si, Pd₃Si₂ at 1.7 Å"], "other_endings": ["in the same DFT with GaN ending in N, Ga₄ at 2.0 Å, N₄ at 2.6 Å, which ranks 0.03 J/m² behind: electron barrier 1.58 eV, hole barrier 1.62 eV, dipole −1.28 eV and work of separation 2.83 J/m², with a bare ionisation energy of 7.55 eV for GaN and Si–N nearest across (its joined cell's furthest atom, of Si, moved 0.64 Å; less sure, for a field in a slab, states deep in a bare slab's gap and a rearranged bare slab)", "in the same DFT with GaN ending in N, Ga₄ at 2.0 Å, N₄ at 2.6 Å and Pd₂Si ending in Pd₃Si₂, Pd₃Si at 1.7 Å, which ranks 0.05 J/m² behind: electron barrier 1.58 eV, hole barrier 1.62 eV, dipole −1.38 eV and work of separation 2.80 J/m², with a bare ionisation energy of 7.55 eV for GaN, a bare work function of 4.56 eV for Pd₂Si and Si–N nearest across (its joined cell's furthest atom, of Si, moved 0.83 Å; less sure, for a field in a slab, states deep in a bare slab's gap and a rearranged bare slab)", "another pair of endings ties with the first, in this ranking or in the potential's alone, so its values could have come first"], "bonding": "shortest distance across 1.79 Å (Si–N, the film's atom first); contacts within 1.17 times their covalent radii and 0.7 Å of both atoms' shortest: Si–N 8.6 per nm² at 1.79–1.81 Å, Pd–Ga 17.1 per nm² at 2.56–3.01 Å", "structure": {"cell_A": [[6.365, 0.0, 0.0], [-3.182, 5.512, 0.0], [0.0, 0.0, 51.2]], "symbols": "Ga N N N N Ga Ga Ga Ga N N N N Ga Ga Ga Ga N N N N Ga Ga Ga Ga N N N N Ga Ga Ga Ga N N N N Ga Ga Ga Ga N N N N Ga Ga Ga Ga N N N N Ga Ga Ga Ga N N N N Ga Ga Ga Ga N N N N Ga Ga Ga Pd Pd Pd Si Si Pd Pd Pd Si Pd Pd Pd Si Si Pd Pd Pd Si Pd Pd Pd Si Si Pd Pd Pd Si Pd Pd Pd Si Si Pd Pd Pd Si", "substrate_atoms": 72, "positions_from_the_learned_potential_A": [[3.21, 3.67, 6.77], [4.77, 0.92, 8.85], [3.18, 3.67, 8.7], [1.59, 0.92, 8.85], [-0.0, 3.67, 8.85], [1.57, 4.61, 9.29], [3.18, 1.81, 9.29], [-1.56, 4.61, 9.29], [-0.0, 1.84, 9.24], [1.6, 4.59, 11.3], [3.18, 1.85, 11.3], [-1.6, 4.59, 11.3], [0.0, 1.84, 11.3], [4.78, 0.92, 11.87], [3.18, 3.67, 11.9], [1.59, 0.92, 11.87], [0.0, 3.67, 11.87], [4.77, 0.92, 13.86], [3.18, 3.67, 13.86], [1.59, 0.92, 13.86], [-0.0, 3.67, 13.86], [1.59, 4.59, 14.5], [3.18, 1.84, 14.5], [-1.59, 4.59, 14.5], [-0.0, 1.84, 14.5], [1.59, 4.59, 16.45], [3.18, 1.84, 16.45], [-1.59, 4.59, 16.45], [-0.0, 1.84, 16.45], [4.77, 0.92, 17.09], [3.18, 3.67, 17.09], [1.59, 0.92, 17.09], [-0.0, 3.67, 17.09], [4.77, 0.92, 19.04], [3.18, 3.67, 19.04], [1.59, 0.92, 19.04], [-0.0, 3.67, 19.04], [1.59, 4.59, 19.68], [3.18, 1.84, 19.68], [-1.59, 4.59, 19.68], [-0.0, 1.84, 19.68], [1.59, 4.59, 21.63], [3.18, 1.84, 21.63], [-1.59, 4.59, 21.63], [-0.0, 1.84, 21.63], [4.77, 0.92, 22.27], [3.18, 3.67, 22.27], [1.59, 0.92, 22.27], [-0.0, 3.67, 22.27], [4.77, 0.92, 24.22], [3.18, 3.67, 24.22], [1.59, 0.92, 24.22], [-0.0, 3.67, 24.22], [1.59, 4.59, 24.86], [3.18, 1.84, 24.86], [-1.59, 4.59, 24.86], [-0.0, 1.84, 24.86], [1.59, 4.6, 26.79], [3.18, 1.83, 26.84], [-1.6, 4.6, 26.83], [-0.0, 1.83, 26.83], [4.78, 0.91, 27.44], [3.17, 3.67, 27.41], [1.59, 0.92, 27.5], [0.0, 3.68, 27.39], [4.79, 0.77, 29.43], [3.06, 3.73, 29.38], [1.57, 0.93, 29.49], [0.1, 3.74, 29.32], [3.21, 1.83, 30.18], [-1.6, 4.54, 30.1], [0.0, 1.88, 30.23], [4.2, 0.53, 44.43], [0.42, 2.02, 44.43], [3.6, 4.54, 44.43], [-0.44, 4.2, 44.16], [2.74, 2.36, 44.16], [2.05, 0.52, 42.65], [1.49, 3.88, 42.65], [4.68, 2.69, 42.65], [5.92, 0.53, 42.73], [4.26, 0.53, 40.88], [0.4, 1.97, 40.88], [3.57, 4.59, 40.88], [-0.44, 4.2, 40.81], [2.74, 2.36, 40.81], [2.09, 0.52, 39.09], [1.47, 3.85, 39.09], [4.67, 2.72, 39.09], [5.93, 0.53, 39.09], [4.26, 0.53, 37.3], [0.39, 1.97, 37.3], [3.57, 4.59, 37.3], [-0.44, 4.2, 37.3], [2.74, 2.36, 37.3], [2.1, 0.49, 35.53], [1.47, 3.87, 35.52], [4.63, 2.71, 35.52], [5.91, 0.51, 35.51], [4.31, 0.58, 33.72], [0.43, 1.94, 33.83], [3.52, 4.59, 33.72], [-0.45, 4.23, 33.85], [2.77, 2.37, 33.59], [2.12, 0.42, 32.15], [1.29, 3.82, 32.11], [-1.54, 2.82, 32.04], [1.57, 4.57, 29.91]], "relaxed_positions_A": [[3.21, 3.67, 6.77], [4.77, 0.92, 8.85], [3.18, 3.67, 8.7], [1.59, 0.92, 8.85], [-0.0, 3.67, 8.85], [1.57, 4.61, 9.29], [3.18, 1.81, 9.29], [-1.56, 4.61, 9.29], [-0.0, 1.84, 9.24], [1.6, 4.59, 11.3], [3.18, 1.85, 11.3], [-1.6, 4.59, 11.3], [0.0, 1.84, 11.3], [4.78, 0.92, 11.87], [3.18, 3.67, 11.9], [1.59, 0.92, 11.87], [0.0, 3.67, 11.87], [4.77, 0.92, 13.86], [3.18, 3.67, 13.86], [1.59, 0.92, 13.86], [0.0, 3.67, 13.86], [1.59, 4.59, 14.5], [3.18, 1.84, 14.5], [-1.59, 4.59, 14.5], [0.0, 1.84, 14.5], [1.59, 4.59, 16.45], [3.18, 1.84, 16.45], [-1.59, 4.59, 16.45], [0.0, 1.84, 16.45], [4.77, 0.92, 17.09], [3.18, 3.67, 17.09], [1.59, 0.92, 17.09], [0.0, 3.67, 17.09], [4.77, 0.92, 19.04], [3.18, 3.67, 19.04], [1.59, 0.92, 19.04], [0.0, 3.67, 19.04], [1.59, 4.59, 19.68], [3.18, 1.84, 19.68], [-1.59, 4.59, 19.68], [0.0, 1.84, 19.68], [1.59, 4.59, 21.63], [3.18, 1.84, 21.63], [-1.59, 4.59, 21.63], [0.0, 1.84, 21.63], [4.77, 0.92, 22.27], [3.18, 3.67, 22.27], [1.59, 0.92, 22.27], [0.0, 3.67, 22.27], [4.77, 0.92, 24.22], [3.18, 3.67, 24.22], [1.59, 0.92, 24.22], [0.0, 3.67, 24.22], [1.59, 4.59, 24.86], [3.18, 1.84, 24.86], [-1.59, 4.59, 24.86], [0.0, 1.84, 24.86], [1.59, 4.6, 26.79], [3.18, 1.83, 26.84], [-1.6, 4.6, 26.83], [-0.0, 1.83, 26.83], [4.78, 0.91, 27.45], [3.17, 3.67, 27.42], [1.58, 0.92, 27.5], [0.0, 3.68, 27.4], [4.79, 0.79, 29.43], [3.06, 3.72, 29.39], [1.56, 0.93, 29.47], [0.09, 3.76, 29.34], [3.19, 1.82, 30.18], [-1.61, 4.56, 30.14], [0.01, 1.89, 30.26], [4.21, 0.53, 44.45], [0.43, 2.02, 44.45], [3.61, 4.55, 44.45], [-0.43, 4.21, 44.18], [2.75, 2.37, 44.17], [2.06, 0.53, 42.66], [1.5, 3.89, 42.66], [4.69, 2.69, 42.66], [5.94, 0.53, 42.75], [4.27, 0.54, 40.89], [0.41, 1.98, 40.89], [3.58, 4.6, 40.89], [-0.43, 4.21, 40.83], [2.75, 2.37, 40.82], [2.1, 0.53, 39.11], [1.48, 3.86, 39.11], [4.68, 2.72, 39.11], [5.94, 0.53, 39.11], [4.27, 0.53, 37.31], [0.4, 1.98, 37.31], [3.59, 4.6, 37.31], [-0.43, 4.21, 37.31], [2.75, 2.37, 37.31], [2.1, 0.47, 35.52], [1.48, 3.88, 35.53], [4.65, 2.72, 35.51], [5.94, 0.52, 35.51], [4.34, 0.57, 33.74], [0.42, 1.95, 33.8], [3.53, 4.62, 33.69], [-0.45, 4.24, 33.81], [2.79, 2.38, 33.68], [2.16, 0.49, 32.17], [1.34, 3.82, 32.14], [-1.58, 2.8, 32.07], [1.57, 4.58, 29.93]], "largest_force_eV_per_A": 0.018}, "notes_on_the_results": {"warnings": ["The slab of GaN carries a field, by which its levels are put 1.11 eV lower at the interface than in its middle. The values are less sure for that.", "Alone, the slab of GaN has states deep in its gap, as a face that isn't fully reconstructed does. Its bare levels, the dipole and the work may therefore be far from a real surface's, and so may the line-up where the crystals hardly bond.", "The joined cell has rearranged, moving an atom of Si in Pd₂Si by 2.7 Å, and another search could end elsewhere.", "The crystals have begun to react or mix, and the values include that. These atoms have lost at least half of their shortest bonds to their own crystal, and are bonded to the other: 1 Si of Pd₂Si (from Pd to N)."]}, "run_times": ["structure search with the learned potential PET-MAD and D3 (108 atoms): 385 s on 16 vCPUs (AMD EPYC).", "r²SCAN+rVV10 potentials and edges of a bulk crystal in our DFT code (4 atoms): 6 s on 16 vCPUs (Intel Xeon).", "HSE06 band edges of a bulk crystal in our DFT code (4 atoms): 9 s on 16 vCPUs (Intel Xeon).", "r²SCAN+rVV10 relaxation of a slab in our DFT code, 7 runs (36 to 108 atoms): 58 to 450 s each on 16 vCPUs (AMD EPYC).", "r²SCAN+rVV10 single point of a slab in our DFT code, 7 runs (36 to 108 atoms): 50 to 295 s each on 16 vCPUs (AMD EPYC, Intel Xeon)."]}